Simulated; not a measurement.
{"formula": "TcOF3", "space_group": "P2_12_12_1", "property": "altermagnetism and spin splitting", "method": {"name": "r²SCAN", "program": "dft", "known_error": "Its classing of a given order agreed with a second analysis for all 137 antiferromagnets in our tests, so it is as sure as the calculated order and structure."}, "notes": ["In the calculated order, spins are opposed in half of the Tc–Tc pairs at 3.65 Å and in all at 3.83 Å. The real crystal's pattern can be another.", "The remaining notes are on the crystal's structure and ground state.", "r²SCAN can choose the wrong magnetic order, or give one to a crystal that really has none."], "caution": "The crystal's structure or ground state is in some doubt; see the notes after the results.", "values": {"is_altermagnet": false, "largest_spin_moment_within_a_sphere_μB": 1.0, "best_other_order_less_best_altermagnet_meV_per_magnetic_atom": -122}, "structure": {"cell": {"a": 4.946, "b": 5.453, "c": 9.032}, "sites": [["Tc", "4a", 0.1468, 0.1244, 0.1427], ["O", "4a", 0.0111, 0.3861, 0.2469], ["F", "4a", 0.0307, 0.8796, 0.7445], ["F", "4a", 0.177, 0.6385, 0.4981], ["F", "4a", 0.2154, 0.1057, 0.5121]], "relaxed_in": "r²SCAN", "starting_structure": "a guess, made by putting other elements into another crystal's structure, and relaxing or resizing it with learned potentials"}, "ground_state": {"method": "r²SCAN", "program": "dft", "energy_above_hull_meV_per_atom": 10, "magnetic_order": "antiferromagnetic"}, "notes_on_the_results": {"notes": ["It isn't an altermagnet, since a translation takes one spin's atoms to the other's, which makes the two spins' bands the same at every k-point. Of the orders that were searched, the best altermagnet lies 122 meV per Tc higher. That compares the best order of each sort on the structure and k-points of the search's rougher runs, and so leaves out what each gains by relaxing.", "The remaining notes are on the crystal's structure and ground state.", "In its magnetic order, a distortion strains the crystal by up to 0.3% and shifts atoms by up to 0.03 Å, which is averaged out in the structure that is given.", "Without a U, the gap in r²SCAN of a compound with moments on an open d shell can be several times too narrow."]}}